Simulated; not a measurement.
{"formula": "Cu2MnCr3Se8", "space_group": "R-3m", "property": "plasma frequency and Fermi velocity", "method": {"name": "r²SCAN", "program": "The DFT code and BoltzTraP2 26.3.1", "known_error": "In our tests on 28 metals, its plasma frequencies missed the measured ones by 13% in the median and were mostly too high, most of all in the magnets Fe and FeSn, at 1.7 and 2.6 times the measured."}, "notes": ["BoltzTraP2 interpolated the bands from 85 irreducible k-points. The sums over the Fermi surface are at 300 K, without spin–orbit coupling. The plasma frequency is Drude's, unscreened. All electrons are taken to have one mean free path λ, which isn't calculated. Correlations that make electrons heavier are left out.", "These are the figures of the magnetic order that is given, and can change much with that order.", "The remaining notes are on the crystal's structure and ground state.", "Without a U, r²SCAN can turn an insulating sulfide or selenide with moments into a metal, as r²SCAN did GaV₄S₈ in our tests, though most such metals had no gap in HSE06 either.", "r²SCAN can give a metal moments that are too large, or that the real one lacks, and can choose the wrong order."], "values": {"plasma_frequency_eV": 2.03, "rms_fermi_velocity_1e5_m_per_s": 3.32, "resistivity_times_mean_free_path_1e-16_ohm_m2": 41.2, "lowest_plasma_frequency_eV": 2.02, "highest_plasma_frequency_eV": 2.05, "resistivity_times_mean_free_path_along_best_axis_1e-16_ohm_m2": 40.9, "resistivity_times_mean_free_path_along_worst_axis_1e-16_ohm_m2": 41.9, "spin_polarisation_of_current_percent": 52}, "structure": {"cell": {"a": 7.331, "c": 18.055}, "sites": [["Cu", "6c", 0, 0, 0.3733], ["Mn", "3a", 0, 0, 0], ["Cr", "9d", 0.5, 0, 0.5], ["Se", "6c", 0, 0, 0.2421], ["Se", "18h", 0.1571, 0.8429, 0.0857]], "relaxed_in": "r²SCAN", "starting_structure": "a guess, made by putting other elements into another crystal's structure, and relaxing or resizing it with learned potentials"}, "ground_state": {"method": "r²SCAN", "program": "dft", "energy_above_hull_meV_per_atom": 0, "magnetic_order": "ferromagnetic"}, "notes_on_the_results": {"notes": ["The plasma frequency is 2.02 eV in the ab plane and 2.05 along c, with a root mean square of 2.03.", "The resistivity times λ is 40.9 × 10⁻¹⁶ Ω m² in the ab plane and 41.9 along c, with a harmonic mean of 41.2.", "The mean plasma frequency is 1.77 eV for the majority spin and 1.00 eV for the minority spin, which add in squares. In these sums the two spins have 0.23 and 0.06 states per eV and atom, with root-mean-square velocities of 3.23 and 3.63 × 10⁵ m/s. With one relaxation time, the current's spin polarisation is 52%, in favour of the majority spin."]}, "run_times": {"this_property": ["r²SCAN single point with band energies, 3 runs (14 atoms, 7×7×7 k-mesh, spin-polarised): from 22 s (bands at 40 k-points) to 58 s (bands at 320 k-points) on 16 vCPUs (AMD EPYC), summing to 1.8 min.", "BoltzTraP2, band interpolation and Boltzmann transport, 2 runs (14 atoms, 7 bands): 4 s (40 irreducible k-points) and 4 s (85 irreducible k-points) on 4 vCPUs (AMD EPYC).", "Together these used 29 vCPU-minutes."]}}